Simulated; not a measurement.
{"series": "Adsorption of AsH3 on bixbyite In₂O₃(111)", "what_changes": "how the surface is ended", "about": "These values are gathered from the members' own records, and the series may have further members that aren't given here. A pair of members is compared in the methods that have both. The methods disagree on it if two put it in opposite orders, each by more than any stated margin, and it's otherwise too close to tell if one is within that margin. Signs are counted likewise. A percentage is null where the mean size is within the margin. Agreement between methods doesn't show that they're right.", "quantities": [{"quantity": "adsorption energy, in eV", "methods_and_checks": ["Plane-wave PAW DFT, with one adsorbate in a periodic slab's cell. A learned potential proposed the poses, r²SCAN+rVV10 relaxed the best, and the other functionals took its lowest structure, which they relaxed again on metals and left as it was elsewhere, so another form may be lower in them. Each value is for the lowest structure found in which the adsorbate stays whole, counted from the clean slab and the free adsorbate, and is negative for binding. A member that reacted in every start, or in effect in its lowest structure, is missing. Reactions weren't searched for and no barrier was calculated, so a member with no remark on a lower product may be only metastable too. Members can also differ in their cell, as each one's coverage shows, and unlike surfaces in their slab's thickness and in how fully they're ended."], "members": [{"member": "bare bixbyite In₂O₃(111)", "note": "0.6 per nm²; As bonded to the surface's In at 2.97 Å; the search also met a lower product of a reaction, at -1.58 eV in r²SCAN+rVV10; that product may have a partly filled band, so its energy may depend more than usual on the coverage; its class is unchecked against measurements; its own record has a doubt", "r²SCAN+rVV10": -0.61, "rev-vdW-DF2": -0.48, "RPBE-D3": -0.49, "HSE06-D3": -0.68, "ωB97M-V": -0.59}, {"member": "fluorinated bixbyite In₂O₃(111), with 3.4 bridging F per nm²", "note": "0.6 per nm²; As bonded to the surface's In at 2.84 Å; its class is unchecked against measurements; its own record has a doubt", "r²SCAN+rVV10": -0.73, "rev-vdW-DF2": -0.59, "RPBE-D3": -0.56, "HSE06-D3": -0.83, "ωB97M-V": -0.7}, {"member": "hydroxylated bixbyite In₂O₃(111), with 3.4 bridging OH per nm²", "note": "0.6 per nm²; As bonded to the surface's In at 2.89 Å; its class is unchecked against measurements; its own record has a doubt", "r²SCAN+rVV10": -0.55, "rev-vdW-DF2": -0.44, "RPBE-D3": -0.44, "HSE06-D3": -0.66, "ωB97M-V": -0.53}], "agreement": {"margin": 0.05, "all methods": {"on_each_member's_sign": {"agree": 3, "disagree": 0}, "on_each_pair's_order": {"agree": 2, "disagree": 0, "too_close_to_tell": 1}}, "rev-vdW-DF2 against r²SCAN+rVV10": {"on_each_member's_sign": {"agree": 3, "disagree": 0}, "on_each_pair's_order": {"agree": 2, "disagree": 0, "too_close_to_tell": 1}, "mean_difference": 0.127, "mean_absolute_difference_as_percent_of_the_mean_size": 20.1, "mean_absolute_difference_in_changes_between_members_as_percent_of_their_mean_size": 16.7}, "RPBE-D3 against r²SCAN+rVV10": {"on_each_member's_sign": {"agree": 3, "disagree": 0}, "on_each_pair's_order": {"agree": 2, "disagree": 0, "too_close_to_tell": 1}, "mean_difference": 0.133, "mean_absolute_difference_as_percent_of_the_mean_size": 21.2, "mean_absolute_difference_in_changes_between_members_as_percent_of_their_mean_size": 33.3}, "HSE06-D3 against r²SCAN+rVV10": {"on_each_member's_sign": {"agree": 3, "disagree": 0}, "on_each_pair's_order": {"agree": 2, "disagree": 0, "too_close_to_tell": 1}, "mean_difference": -0.0933, "mean_absolute_difference_as_percent_of_the_mean_size": 14.8, "mean_absolute_difference_in_changes_between_members_as_percent_of_their_mean_size": 22.2}, "ωB97M-V against r²SCAN+rVV10": {"on_each_member's_sign": {"agree": 3, "disagree": 0}, "on_each_pair's_order": {"agree": 3, "disagree": 0}, "mean_difference": 0.0233, "mean_absolute_difference_as_percent_of_the_mean_size": 3.7, "mean_absolute_difference_in_changes_between_members_as_percent_of_their_mean_size": 5.6}}}]}